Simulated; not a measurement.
{"material": "Cmcm FeAl₆(100) on I-42d AgInS₂(101)", "family": "metals on semiconductors and insulators", "design": {"substrate": "AgInS2", "film": "FeAl6", "fit": 1}, "method": "One abrupt interface between two stoichiometric slabs in vacuum, at 0 K, with the film strained to the substrate. Indices are on the axes of each space group's standard setting. Each crystal was relaxed beforehand in r²SCAN+rVV10 in VASP. The learned potential PET-MAD ranked its faces and endings, and with D3 chose the arrangement, and but for magnetic metals and some other magnets set the film's thinning and inner displacements and each slab's far face, which DFT holds as they are. r²SCAN+rVV10 in our DFT code (PAW, 480 eV, dipole correction) relaxed up to 6 Å on each side of the interface, and the same atoms of each slab alone, for up to three pairs of endings. The values are those of the pair with the highest work of separation less the cost of its two cuts, which is the potential's less what the bare slabs gain in DFT. Band edges are those of the unstrained bulk crystals in HSE06, plus any spin–orbit shift from r²SCAN in VASP, lined up by the atoms' potentials in each slab's middle, and followed to the interface along any field there.", "check_against_measurements": {"summary": "The barriers were compared with published measurements on 249 pairs, whatever face was measured and with a pair's two barriers related by its measured gap, and were 0.45 eV off for electrons and 0.53 for holes (root mean square), with the largest misses on wide gaps. Their differences between two substrates under one metal beat predicting none, though for electrons only narrowly without the gaps of over 5 eV, but those between two metals on one substrate didn't: they were 0.44 eV off against 0.38, though 70% of those measured at 0.2 eV or more had the right sign. The works were compared with those of 62 pairs, mostly from liquid drops on ceramics or glass and then raised by 28% (the median by which the solid metals' calculated surface energies exceed their liquids' measured surface tensions), and were 0.76 J/m² too high on average, most of all on nitrides, SiC and diamond, and their differences were worse than predicting none (1.04 against 0.54 J/m²). The dipole is unchecked. Where two metals' barriers were calculated to differ by 0.65 eV or more, the measured difference was typically a third of that, so a ranking of metals is the calculation's, and may not hold in real contacts. The 25 electron barriers that were calculated at 0.6 eV or less, with 1.5 eV or more for holes, were 0.5 eV too low on average. About a fifth of the library was added after this comparison: most of its magnets, ordered alloys and semimetals, every crystal of over 24 atoms, and those with Pr, Nd or a noble gas. Eleven electron barriers with those metals, seven of them Cr's, were then 0.77 eV off, or 0.43 without Cr on BN, which was 2.2 eV too low. Three more were stopped unfinished.", "properties": {"electron barrier": {"bar": "missed, with an error in a change of substrate of 0.63 eV, against a bar of 0.40 and 1.31 for predicting no change", "least_change_taken_as_resolved": "0.65 eV"}, "hole barrier": {"bar": "missed, with an error in a change of substrate of 0.80 eV, against a bar of 0.40 and 1.71 for predicting no change", "least_change_taken_as_resolved": "0.8 eV"}}, "failed": {"a barrier's change between two metals on one substrate": "an error of 0.44 eV, against a bar of 0.40 and 0.38 for predicting no change", "work of separation": "an error in a change of 1.04 J/m², against a bar of 0.45 and 0.54 for predicting no change"}}, "known_limit": "Against measurements of liquid metals on crystals with a gap, this method's works of separation did worse than predicting no change. They are those of ideal, clean faces, and can be many times the measured ones, above all on diamond, SiC and nitrides. Our DFT code often warns that a k-mesh, which is shifted off Γ, lacks the crystal's symmetry. For 107 bulk crystals with that warning, the HSE06 gaps were within 0.1 eV of VASP's. Its effect on the slabs is untested.", "warnings": ["Nothing tests how far the two crystals would react in time, or whether this interface could be grown. Other faces, endings or oxygen contents can give very different values."], "caution": "Some of these results are doubtful; see the notes after them.", "substrate": {"formula": "AgInS2", "space_group": "I-42d", "lattice_lengths_A": [5.877, 5.877, 11.228], "face": "(101)", "cells_in_the_ending": 1, "outer_planes_before_relaxing": "Ag, S at 0.7 Å, Ag at 1.3 Å, S at 2.0 Å", "on_the_relaxed_bare_face": "each element's outermost atom lies at a depth of 0.0 Å for S, 0.6 Å for Ag and 2.1 Å for In", "hse06_gap_eV": 1.45, "r2scan_rvv10_gap_without_spin_orbit_coupling_eV": 0.78, "spin_orbit_coupling_included": true, "bare_ionisation_energy_eV": 6.26, "bare_electron_affinity_eV": 4.8}, "film": {"formula": "FeAl6", "space_group": "Cmcm", "lattice_lengths_A": [7.368, 6.39, 8.665], "face": "(100)", "cells_in_the_ending": 1, "outer_planes_before_relaxing": "Al₄, Fe₂Al₄ at 1.3 Å, Al₄ at 2.7 Å", "on_the_relaxed_bare_face": "each element's outermost atom lies at a depth of 0.0 Å for Al and 1.3 Å for Fe", "note": "The lattice lengths are the unstrained crystal's, and the bare levels the strained film's.", "bare_work_function_eV": 3.99}, "fit": "2 cells of FeAl₆(100) on 3 of AgInS₂(101), with [011] along [1-3-1], in 111.7 Å² and 232 atoms; the film is strained by +1.7% and −0.8% in the plane and +0.1% along its normal", "values": {"electron_barrier_eV": 0.05, "hole_barrier_eV": 1.4, "work_of_separation_J_per_m2": 1.4, "shortest_distance_across_A": 2.3, "interface_dipole_eV": -0.87}, "standard_errors": {"electron_barrier_eV": 0.2, "hole_barrier_eV": 0.2, "interface_dipole_eV": 0.2}, "definitions": {"electron_barrier_eV": "The substrate's conduction edge less the Fermi level.", "hole_barrier_eV": "The Fermi level less the substrate's valence edge.", "work_of_separation_J_per_m2": "The energy to part the interface into two relaxed slabs, with the film still strained.", "shortest_distance_across_A": "The shortest distance between an atom of the substrate and one of the film.", "interface_dipole_eV": "How far joining raises the film's levels against the substrate's, from where a common vacuum level puts them.", "standard_errors": "Rough allowances for tied endings, a field in a slab, charge in r²SCAN's bands or a semimetal's gap on the k-mesh. They aren't statistical, and leave out the method's own error."}, "search": ["the learned potential PET-MAD, with D3's dispersion, relaxed 32 placings of 2 pairs of endings, and has a work of separation of 1.49 J/m² for this one", "AgInS₂ ends, before relaxing and in one cell of its face, in Ag, S at 0.7 Å, Ag at 1.3 Å, S at 2.0 Å", "FeAl₆ ends, before relaxing and in one cell of its face, in Al₄, Fe₂Al₄ at 1.3 Å, Al₄ at 2.7 Å"], "other_endings": ["in the same DFT with AgInS₂ ending in S, In at 0.6 Å, S at 1.2 Å, In at 1.9 Å, which ranks 0.10 J/m² behind: electron barrier −0.04 eV, hole barrier 1.50 eV, dipole −0.94 eV and work of separation 1.29 J/m², with a bare ionisation energy of 6.42 eV for AgInS₂ and Al–S nearest across (its joined cell's furthest atom, of Al, moved 1.21 Å; less sure, for charge in r²SCAN's own bands, a negative barrier, a rearranged joined cell and the start of a reaction or of mixing)"], "bonding": "shortest distance across 2.30 Å (Al–S, the film's atom first); contacts within 1.17 times their covalent radii and 0.7 Å of both atoms' shortest: Al–S 4.5 per nm² at 2.30–2.51 Å, Al–Ag 20.6 per nm² at 2.53–3.07 Å, Fe–Ag 1.8 per nm² at 2.76–2.87 Å", "structure": {"cell_A": [[8.815, 6.336, 0.0], [-8.815, 6.336, 0.0], [0.0, 0.0, 53.76]], "symbols": "S In S In S Ag S Ag S In S In S Ag S Ag S In S In S Ag S Ag S In S In S Ag S Ag S In S In S Ag S Ag S In S In S Ag S Ag S In S In S Ag S Ag S In S In S Ag S Ag S In S In S Ag S Ag S In S In S Ag S Ag S In S In S Ag S Ag S In S In S Ag S Ag S In S In S Ag S Ag S In S In S Ag S Ag S In S In S Ag S Ag Al Al Al Al Fe Fe Al Al Al Al Al Al Al Al Al Al Al Al Fe Fe Al Al Al Al Al Al Al Al Al Al Al Al Fe Fe Al Al Al Al Al Al Al Al Al Al Al Al Fe Fe Al Al Al Al Al Al Al Al Al Al Al Al Fe Fe Al Al Al Al Al Al Al Al Al Al Al Al Fe Fe Al Al Al Al Al Al Al Al Al Al Al Al Fe Fe Al Al Al Al Al Al Al Al Al Al Al Al Fe Fe Al Al Al Al Al Al Al Al", "substrate_atoms": 120, "positions_from_the_learned_potential_A": [[-4.53, 4.84, 6.98], [0.38, 6.65, 8.18], [1.47, 8.78, 7.88], [0.01, 10.57, 8.7], [-7.5, 6.24, 9.49], [2.74, 8.29, 10.0], [-4.31, 3.68, 10.71], [-5.86, 5.59, 11.33], [1.47, 7.57, 12.08], [-0.0, 9.47, 12.68], [1.41, 11.4, 13.33], [2.94, 6.98, 13.98], [-1.47, 8.88, 14.58], [-5.88, 4.5, 15.28], [1.53, 6.42, 15.93], [-0.0, 8.35, 16.58], [1.47, 10.3, 17.29], [-0.0, 12.2, 17.89], [-1.53, 7.78, 18.54], [2.94, 9.71, 19.19], [-4.41, 5.27, 19.79], [-0.0, 7.22, 20.49], [1.53, 9.15, 21.14], [-0.0, 11.07, 21.79], [-1.47, 6.69, 22.5], [2.94, 8.59, 23.09], [-4.47, 4.17, 23.74], [-5.88, 6.1, 24.39], [1.47, 8.0, 24.99], [-0.0, 9.95, 25.7], [-7.29, 5.54, 26.35], [2.82, 7.35, 27.02], [-1.63, 9.22, 27.54], [-5.96, 4.89, 28.34], [1.38, 6.75, 29.0], [-0.14, 8.68, 29.4], [1.15, 10.67, 30.09], [-2.46, 3.9, 32.28], [-1.7, 8.36, 31.41], [2.23, 9.73, 32.16], [-1.6, 11.18, 6.98], [-5.5, 6.65, 8.18], [-4.4, 8.78, 7.88], [2.95, 4.23, 8.7], [4.25, 6.24, 9.49], [-3.14, 8.29, 10.0], [-1.38, 10.02, 10.71], [5.9, 5.59, 11.33], [-4.41, 7.57, 12.08], [2.94, 3.13, 12.68], [4.35, 5.06, 13.33], [-2.94, 6.98, 13.98], [1.47, 2.54, 14.58], [5.88, 4.5, 15.28], [-4.35, 6.42, 15.93], [-5.88, 8.35, 16.58], [4.41, 3.96, 17.29], [2.94, 5.86, 17.89], [1.41, 1.45, 18.54], [-2.94, 9.71, 19.19], [-1.47, 11.61, 19.79], [-5.88, 7.22, 20.49], [-4.35, 9.15, 21.14], [2.94, 4.74, 21.79], [-7.35, 6.69, 22.5], [-2.94, 8.59, 23.09], [-1.53, 10.51, 23.74], [5.88, 6.1, 24.39], [-4.41, 8.0, 24.99], [2.94, 3.61, 25.7], [4.47, 5.54, 26.35], [-3.28, 7.19, 27.15], [1.43, 2.87, 27.6], [5.9, 4.89, 28.24], [-4.51, 6.65, 29.28], [2.85, 2.27, 29.53], [4.27, 4.26, 30.03], [7.87, 6.34, 31.89], [1.26, 1.78, 31.43], [5.84, 4.34, 32.05], [1.34, 4.84, 6.98], [6.25, 6.65, 8.18], [-1.46, 2.44, 7.88], [-2.93, 4.23, 8.7], [-1.63, 6.24, 9.49], [-0.2, 1.95, 10.0], [1.56, 3.68, 10.71], [0.02, 5.59, 11.33], [-1.47, 1.24, 12.08], [-2.94, 3.13, 12.68], [-1.53, 5.06, 13.33], [-0.0, 0.65, 13.98], [4.41, 8.88, 14.58], [-0.0, 4.5, 15.28], [7.41, 6.42, 15.93], [5.88, 8.35, 16.58], [-1.47, 3.96, 17.29], [-2.94, 5.86, 17.89], [4.35, 7.78, 18.54], [-0.0, 3.37, 19.19], [1.47, 5.27, 19.79], [5.88, 7.22, 20.49], [-1.41, 2.81, 21.14], [-2.94, 4.74, 21.79], [4.41, 6.69, 22.5], [-0.0, 2.25, 23.09], [1.41, 4.17, 23.74], [-0.0, 6.1, 24.39], [-1.47, 1.66, 24.99], [-2.94, 3.61, 25.7], [-1.41, 5.54, 26.35], [-0.22, 0.92, 27.08], [4.29, 9.36, 27.53], [0.06, 4.82, 28.17], [7.32, 6.7, 29.2], [-2.91, 2.42, 29.28], [-1.63, 4.46, 29.94], [2.61, 5.9, 31.08], [4.32, 8.21, 31.08], [-0.11, 5.61, 32.07], [4.38, 8.32, 46.73], [-0.03, 5.51, 46.73], [2.17, 3.74, 46.78], [-2.23, 3.75, 46.78], [-0.03, 3.46, 45.44], [-4.44, 4.03, 45.45], [1.24, 1.44, 45.79], [-5.71, 6.05, 45.79], [-3.16, 6.05, 45.8], [-1.31, 1.45, 45.79], [2.18, 3.75, 44.23], [-2.24, 3.74, 44.23], [-0.03, 5.55, 44.12], [4.37, 8.27, 44.13], [-4.44, 5.13, 43.25], [-0.03, 2.36, 43.25], [2.17, 6.91, 43.19], [-2.24, 6.92, 43.2], [-0.02, 6.66, 41.86], [4.37, 7.16, 41.86], [1.27, 4.65, 41.86], [3.07, 9.17, 41.86], [-3.13, 2.83, 41.86], [-1.35, 4.68, 41.86], [2.17, 6.91, 40.56], [-2.24, 6.92, 40.56], [-0.04, 2.42, 40.51], [-4.44, 5.07, 40.51], [4.38, 8.24, 39.52], [-0.03, 5.59, 39.52], [2.17, 3.74, 39.47], [-2.24, 3.75, 39.48], [-0.07, 3.49, 38.18], [-4.45, 4.01, 38.21], [1.31, 1.52, 38.15], [-5.71, 6.04, 38.21], [-3.08, 5.97, 38.14], [-1.32, 1.45, 38.16], [2.08, 3.91, 36.9], [-2.3, 3.61, 36.89], [-0.22, 5.56, 36.84], [4.25, 8.25, 36.9], [-4.41, 5.09, 35.89], [0.04, 2.41, 35.85], [2.07, 6.7, 35.79], [-2.33, 7.11, 35.74], [-0.17, 6.65, 34.64], [4.23, 7.16, 34.76], [1.11, 4.62, 34.25], [2.94, 9.16, 34.61], [-3.34, 2.86, 34.46], [-1.45, 4.66, 34.52], [1.94, 7.11, 33.22], [-2.51, 6.82, 33.14], [-0.42, 2.26, 33.24], [-4.68, 5.11, 33.28], [-4.44, 8.32, 46.73], [-0.03, 11.85, 46.73], [2.17, 10.08, 46.78], [-2.23, 10.08, 46.78], [-0.03, 9.8, 45.44], [4.38, 4.03, 45.45], [1.24, 7.78, 45.79], [3.1, 6.05, 45.79], [5.65, 6.05, 45.8], [-1.31, 7.78, 45.79], [2.18, 10.09, 44.23], [-2.24, 10.08, 44.23], [-0.03, 11.89, 44.12], [-4.45, 8.27, 44.13], [4.38, 5.13, 43.25], [-0.03, 8.7, 43.25], [-6.64, 6.91, 43.19], [6.58, 6.92, 43.2], [-0.02, 0.33, 41.86], [-4.44, 7.16, 41.86], [1.27, 10.99, 41.86], [3.07, 2.84, 41.86], [-3.13, 9.16, 41.86], [-1.35, 11.01, 41.86], [-6.64, 6.91, 40.56], [6.58, 6.92, 40.56], [-0.04, 8.75, 40.51], [4.37, 5.07, 40.51], [-4.44, 8.24, 39.52], [-0.03, 11.92, 39.52], [2.17, 10.08, 39.47], [-2.24, 10.09, 39.48], [-0.06, 9.84, 38.17], [4.37, 4.01, 38.24], [1.3, 7.85, 38.16], [3.11, 6.04, 38.22], [5.75, 5.96, 38.14], [-1.33, 7.82, 38.19], [2.07, 10.27, 36.89], [-2.3, 9.94, 36.84], [-0.23, 11.87, 36.78], [-4.6, 8.29, 36.83], [4.43, 5.06, 35.95], [0.02, 8.74, 35.88], [-6.7, 6.7, 35.79], [6.54, 6.99, 35.61], [-0.01, 0.3, 34.62], [-4.55, 7.19, 34.58], [1.05, 10.92, 34.16], [2.86, 2.79, 34.58], [-3.4, 9.28, 34.3], [-1.51, 11.12, 34.2], [-6.71, 6.93, 33.19], [5.45, 7.1, 32.72], [-0.26, 8.64, 33.23], [3.73, 5.12, 33.44]], "relaxed_positions_A": [[-4.53, 4.84, 6.98], [0.38, 6.65, 8.18], [1.47, 8.78, 7.88], [0.01, 10.57, 8.7], [-7.5, 6.24, 9.49], [2.74, 8.29, 10.0], [-4.31, 3.68, 10.71], [-5.86, 5.59, 11.33], [1.47, 7.57, 12.08], [0.0, 9.47, 12.68], [1.41, 11.4, 13.33], [2.94, 6.98, 13.98], [-1.47, 8.88, 14.58], [-5.88, 4.5, 15.28], [1.53, 6.42, 15.93], [0.0, 8.35, 16.58], [1.47, 10.3, 17.29], [0.0, 12.2, 17.89], [-1.53, 7.78, 18.54], [2.94, 9.71, 19.19], [-4.41, 5.27, 19.79], [0.0, 7.22, 20.49], [1.53, 9.15, 21.14], [0.0, 11.07, 21.79], [-1.47, 6.69, 22.5], [2.94, 8.59, 23.09], [-4.47, 4.17, 23.74], [-5.88, 6.1, 24.39], [1.47, 8.0, 24.99], [0.0, 9.95, 25.7], [-7.29, 5.54, 26.35], [2.87, 7.39, 27.01], [-1.62, 9.24, 27.53], [-5.95, 4.89, 28.35], [1.4, 6.78, 28.96], [-0.12, 8.68, 29.39], [1.16, 10.66, 30.1], [-2.43, 3.9, 32.32], [-1.65, 8.38, 31.41], [2.25, 9.8, 32.2], [-1.6, 11.18, 6.98], [-5.5, 6.65, 8.18], [-4.4, 8.78, 7.88], [2.95, 4.23, 8.7], [4.25, 6.24, 9.49], [-3.14, 8.29, 10.0], [-1.38, 10.02, 10.71], [5.9, 5.59, 11.33], [-4.41, 7.57, 12.08], [2.94, 3.13, 12.68], [4.35, 5.06, 13.33], [-2.94, 6.98, 13.98], [1.47, 2.54, 14.58], [5.88, 4.5, 15.28], [-4.35, 6.42, 15.93], [-5.88, 8.35, 16.58], [4.41, 3.96, 17.29], [2.94, 5.86, 17.89], [1.41, 1.45, 18.54], [-2.94, 9.71, 19.19], [-1.47, 11.61, 19.79], [-5.88, 7.22, 20.49], [-4.35, 9.15, 21.14], [2.94, 4.74, 21.79], [-7.35, 6.69, 22.5], [-2.94, 8.59, 23.09], [-1.53, 10.51, 23.74], [5.88, 6.1, 24.39], [-4.41, 8.0, 24.99], [2.94, 3.61, 25.7], [4.47, 5.54, 26.35], [-3.24, 7.22, 27.16], [1.44, 2.9, 27.6], [5.9, 4.89, 28.24], [-4.5, 6.66, 29.25], [2.85, 2.27, 29.54], [4.27, 4.26, 30.01], [7.92, 6.27, 31.93], [1.24, 1.74, 31.41], [5.83, 4.3, 32.06], [1.34, 4.84, 6.98], [6.25, 6.65, 8.18], [-1.46, 2.44, 7.88], [-2.93, 4.23, 8.7], [-1.63, 6.24, 9.49], [-0.2, 1.95, 10.0], [1.56, 3.68, 10.71], [0.02, 5.59, 11.33], [-1.47, 1.24, 12.08], [-2.94, 3.13, 12.68], [-1.53, 5.06, 13.33], [0.0, 0.65, 13.98], [4.41, 8.88, 14.58], [0.0, 4.5, 15.28], [7.41, 6.42, 15.93], [5.88, 8.35, 16.58], [-1.47, 3.96, 17.29], [-2.94, 5.86, 17.89], [4.35, 7.78, 18.54], [0.0, 3.37, 19.19], [1.47, 5.27, 19.79], [5.88, 7.22, 20.49], [-1.41, 2.81, 21.14], [-2.94, 4.74, 21.79], [4.41, 6.69, 22.5], [0.0, 2.25, 23.09], [1.41, 4.17, 23.74], [0.0, 6.1, 24.39], [-1.47, 1.66, 24.99], [-2.94, 3.61, 25.7], [-1.41, 5.54, 26.35], [-0.18, 0.96, 27.07], [4.32, 9.38, 27.56], [0.06, 4.84, 28.19], [7.34, 6.7, 29.16], [-2.88, 2.41, 29.31], [-1.62, 4.49, 29.97], [2.63, 5.94, 31.06], [4.35, 8.18, 31.09], [-0.07, 5.58, 32.09], [4.33, 8.31, 46.8], [-0.08, 5.51, 46.8], [2.12, 3.74, 46.84], [-2.28, 3.74, 46.85], [-0.08, 3.46, 45.51], [-4.49, 4.03, 45.52], [1.19, 1.44, 45.85], [-5.77, 6.04, 45.86], [-3.22, 6.04, 45.86], [-1.36, 1.44, 45.86], [2.12, 3.74, 44.3], [-2.29, 3.74, 44.3], [-0.09, 5.55, 44.19], [4.32, 8.27, 44.19], [-4.49, 5.12, 43.32], [-0.08, 2.36, 43.32], [2.12, 6.9, 43.25], [-2.29, 6.91, 43.26], [-0.08, 6.66, 41.92], [4.32, 7.16, 41.92], [1.22, 4.64, 41.92], [3.02, 9.17, 41.92], [-3.18, 2.82, 41.92], [-1.41, 4.67, 41.93], [2.12, 6.91, 40.62], [-2.29, 6.91, 40.62], [-0.09, 2.41, 40.58], [-4.49, 5.07, 40.58], [4.33, 8.23, 39.58], [-0.08, 5.58, 39.59], [2.12, 3.74, 39.54], [-2.29, 3.74, 39.54], [-0.12, 3.48, 38.26], [-4.5, 3.99, 38.27], [1.25, 1.5, 38.21], [-5.77, 6.02, 38.25], [-3.16, 5.99, 38.21], [-1.37, 1.45, 38.2], [2.06, 3.85, 36.94], [-2.32, 3.67, 36.93], [-0.18, 5.54, 36.86], [4.24, 8.26, 36.92], [-4.46, 5.11, 35.93], [-0.03, 2.4, 35.9], [2.05, 6.76, 35.83], [-2.34, 7.05, 35.81], [-0.18, 6.65, 34.63], [4.21, 7.17, 34.78], [1.12, 4.62, 34.37], [2.95, 9.17, 34.6], [-3.33, 2.86, 34.51], [-1.44, 4.65, 34.55], [1.95, 7.1, 33.21], [-2.46, 6.85, 33.19], [-0.38, 2.26, 33.25], [-4.64, 5.16, 33.27], [-4.49, 8.31, 46.8], [-0.08, 11.84, 46.8], [2.12, 10.07, 46.84], [-2.28, 10.08, 46.85], [-0.08, 9.79, 45.51], [4.33, 4.03, 45.52], [1.19, 7.78, 45.85], [3.05, 6.04, 45.86], [5.6, 6.04, 45.86], [-1.36, 7.78, 45.86], [2.12, 10.08, 44.3], [-2.29, 10.08, 44.3], [-0.09, 11.88, 44.19], [-4.5, 8.27, 44.19], [4.33, 5.12, 43.32], [-0.08, 8.69, 43.32], [-6.69, 6.9, 43.25], [6.53, 6.91, 43.26], [-0.08, 0.32, 41.92], [-4.49, 7.16, 41.92], [1.22, 10.98, 41.92], [3.02, 2.83, 41.92], [-3.18, 9.16, 41.92], [-1.41, 11.01, 41.93], [-6.69, 6.91, 40.62], [6.53, 6.91, 40.62], [-0.09, 8.75, 40.58], [4.32, 5.07, 40.58], [-4.49, 8.23, 39.58], [-0.08, 11.92, 39.59], [2.12, 10.07, 39.54], [-2.29, 10.08, 39.54], [-0.1, 9.83, 38.23], [4.32, 4.0, 38.29], [1.25, 7.84, 38.22], [3.04, 6.01, 38.25], [5.68, 5.98, 38.19], [-1.37, 7.8, 38.24], [2.06, 10.22, 36.91], [-2.33, 9.97, 36.89], [-0.2, 11.86, 36.81], [-4.6, 8.3, 36.85], [4.36, 5.06, 35.98], [-0.05, 8.72, 35.92], [-6.73, 6.77, 35.83], [6.51, 6.97, 35.67], [-0.04, 0.3, 34.64], [-4.56, 7.2, 34.63], [1.05, 10.95, 34.23], [2.91, 2.84, 34.55], [-3.35, 9.25, 34.38], [-1.53, 11.11, 34.23], [-6.71, 6.95, 33.22], [5.53, 7.13, 32.75], [-0.2, 8.66, 33.23], [3.77, 5.16, 33.42]], "largest_force_eV_per_A": 0.024}, "notes_on_the_results": {"warnings": ["The Fermi level has reached r²SCAN's own conduction band, whose carriers hold it back, so the barriers are less sure. The edges are read just behind the relaxed atoms.", "The joined cell has rearranged, moving an atom of Ag in AgInS₂ by 2.9 Å, and another search could end elsewhere."]}, "run_times": ["structure search with the learned potential PET-MAD and D3 (232 atoms): 918 s on 16 vCPUs (AMD EPYC).", "r²SCAN+rVV10 potentials and edges of a bulk crystal in our DFT code (8 atoms): 7 s on 16 vCPUs (AMD EPYC).", "HSE06 band edges of a bulk crystal in our DFT code (8 atoms): 20 s on 16 vCPUs (AMD EPYC).", "r²SCAN+rVV10 relaxation of a slab in our DFT code, 5 runs (112 to 232 atoms): 92 to 1,197 s each on 16 vCPUs (AMD EPYC, Intel Xeon).", "r²SCAN+rVV10 single point of a slab in our DFT code, 2 runs (232 atoms): 293 to 434 s each on 60 vCPUs (Intel Xeon).", "r²SCAN+rVV10 single point of a slab in our DFT code, 3 runs (112 to 120 atoms): 155 to 550 s each on 16 vCPUs (Intel Xeon)."]}